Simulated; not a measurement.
{"title": "Ordered monolayers of R–NH₂ (R = phenyl) on bare β-Ga₂O₃(010)", "method": "Plane-wave PAW DFT in VASP 6.6.1, at 0 K with no vibrations. rev-vdW-DF2 relaxed the structures, and r²SCAN+rVV10, optB88-vdW and BEEF-vdW are single points on those. The three vdW-DFs use VASP's recommended PAW datasets at 500 eV, and r²SCAN+rVV10 harder ones at 600 eV. The single points have real-space projectors, a dipole correction and on a metal a finer mesh of k-points than the relaxations. Smearing is Gaussian, of 0.15 eV on a metal and otherwise 0.03, and energies are extrapolated to none. At each density, rigid molecules with extended chains were packed from random starts, the learned potential PET-MAD-S with D3 relaxed and varied the best of those, and DFT relaxed the lowest few. The free molecule is the lowest of up to four conformers, with its chain extended. A second search on the potential began from the lowest arrangements of the heads and their protons that it had found with ethyl tails.", "known_errors": "This kind of calculation missed our marks against measured monolayers, each of which was compared at its measured density, or else at the one with the lowest energy per molecule. For 33 layers the change of work function was off by 0.5 to 0.6 eV (69 to 87%, by the functional), mostly too negative, which is about as poor as guessing one value. Only 8 of those were measured from a clean face, and there rev-vdW-DF2 was off by 0.4 eV (56%). The tilts of 22 were off by 23° (109%), mostly too large. The thicknesses of 13 were off by 18%, and the densities of 18 by 19%, both mostly too small. The energies are unchecked. A second, harder search of 55 random layers found a packing over 0.1 eV lower for 3 of them, by up to 0.3 eV (16%). It moved their changes of work function, which depend strongly on the packing, by about 0.14 eV (12%) on average, and by up to 1.6 eV. Finer k-points moved 16 layers' energies by at most 0.02 eV (0.3% on average). The layer is a perfect crystal with at most three molecules in its cell, on a flat face. So small a cell can space the heads unevenly, which overstates a layer's crowding. A real layer has disordered chains, domains and pinholes, and may rebuild the face, as thiolates do on Cu, Ag and Au by binding adatoms. The search started from the stated form of the head, with acidic protons free to move, so another form may be lower. No barrier to forming the layer, or to its falling apart, was calculated. The energies leave out the entropy that a gas loses on binding, and any solvent, so they don't by themselves say which density forms. ", "face": {"name": "bare β-Ga₂O₃(010)", "made": "The slab was cut from the bulk crystal, with 6 planes, of which the lowest 2 are held. Its back is bare and relaxed. It keeps the lattice constants of r²SCAN+rVV10, and was relaxed again in each layer's own cell.", "known_error": "The values are for the face as it was prepared, unless a doubt says otherwise. "}, "molecule": {"formula": "C₆H₇N", "smiles": "Nc1ccccc1", "R": "phenyl"}, "equation": "R–NH₂ → RNH₂*", "notation": "* marks what is on the face, and a negative energy is downhill from the clean face and the gas. A tilt is from the face's normal, and the thickness runs from the clean face's highest atom to each molecule's highest, both other than H, and is averaged over the cell's molecules. The change of work function is that of the vacuum level over the face, against that under the slab. It leaves out band bending.", "layers": [{"molecules_per_nm²": 4.37, "area_per_molecule_Å²": 22.9, "molecules_in_the_cell": 3, "k_points": "2×3", "energy_per_area_in_rev-vdW-DF2_eV_per_nm²": -7.3, "tilt_of_each_tail_degrees": [15, 39, 17], "thickness_Å": 5.3, "each_molecule's_bonds_to_the_face_Å": ["N–Ga 2.06", "N–Ga 2.04", "N–Ga 2.08"], "packings_relaxed_with_the_potential": 240, "DFT's_other_packings_above_it_eV_per_molecule": [0.03, 0.05]}, {"molecules_per_nm²": 2.91, "area_per_molecule_Å²": 34.4, "molecules_in_the_cell": 2, "k_points": "2×3", "energy_per_area_in_rev-vdW-DF2_eV_per_nm²": -5.2, "tilt_of_each_tail_degrees": [27, 34], "thickness_Å": 5.1, "each_molecule's_bonds_to_the_face_Å": ["N–Ga 2.09", "N–Ga 2.03"], "packings_relaxed_with_the_potential": 240, "DFT's_other_packings_above_it_eV_per_molecule": [0.03, 0.06]}, {"molecules_per_nm²": 1.46, "area_per_molecule_Å²": 68.7, "molecules_in_the_cell": 1, "k_points": "2×3", "energy_per_area_in_rev-vdW-DF2_eV_per_nm²": -2.8, "tilt_of_each_tail_degrees": [55], "thickness_Å": 4.0, "each_molecule's_bonds_to_the_face_Å": ["N–Ga 2.06"], "packings_relaxed_with_the_potential": 217, "DFT's_other_packings_above_it_eV_per_molecule": [0.06, 0.09]}], "between_the_densities": {"molecules_per_nm²_with_the_lowest_energy_per_molecule": {"rev-vdW-DF2": 1.46, "r²SCAN+rVV10": 1.46, "optB88-vdW": 1.46, "BEEF-vdW": 1.46}, "one_density_is_within_0.05_eV_of_the_lowest_in_every_method": true, "energy_of_each_added_molecule_eV": {"from 2.91 to 4.37 per nm²": {"rev-vdW-DF2": -1.5, "r²SCAN+rVV10": -1.7, "optB88-vdW": -1.7, "BEEF-vdW": -0.9}}, "note": "An added molecule's energy is a small difference between two layers, which magnifies their errors several times."}, "structure_of_one_layer": {"molecules_per_nm²": 4.37, "cell_Å": [[2.884, 11.854, 0.0], [-5.797, 0.0, 0.0], [0.0, 0.0, 36.0]], "atoms_Å": ["Ga -2.88 7.38 1.37 held", "Ga -0.05 4.48 1.37 held", "Ga 1.46 10.06 1.40 held", "Ga -4.38 1.80 1.40 held", "O -1.26 7.88 1.00 held", "O -1.66 3.98 1.00 held", "O 1.37 8.22 1.04 held", "O -4.30 3.64 1.04 held", "O -4.34 0.07 1.01 held", "O 1.42 11.79 1.01 held", "Ga -1.46 0.98 2.49 held", "Ga -1.47 10.88 2.49 held", "Ga -2.79 4.06 2.47 held", "Ga -0.13 7.80 2.47 held", "O 0.07 2.01 2.72 held", "O -2.99 9.85 2.72 held", "O -2.98 2.07 2.68 held", "O 0.05 9.79 2.68 held", "O 0.10 5.85 2.57 held", "O -3.03 6.01 2.57 held", "Ga -2.90 6.92 4.23", "Ga 0.01 4.93 4.22", "Ga 1.56 9.94 4.30", "Ga -4.48 1.91 4.26", "O -1.28 7.78 4.10", "O -1.62 4.07 4.12", "O 1.34 7.96 4.18", "O -4.22 3.89 4.16", "O -4.32 -0.00 4.14", "O -1.51 0.00 4.09", "Ga -1.46 0.98 5.62", "Ga -1.43 10.85 5.70", "Ga -2.80 4.02 5.66", "Ga -0.11 7.87 5.65", "O 0.11 1.97 5.76", "O -3.07 10.03 5.84", "O -3.03 2.07 5.73", "O 0.11 9.82 5.67", "O 0.01 5.92 5.77", "O -2.95 5.92 5.78", "Ga -2.94 6.97 7.35", "Ga -0.08 4.97 7.37", "Ga 1.69 10.07 7.53", "Ga -4.44 1.91 7.32", "O -1.37 7.94 7.14", "O -1.56 3.80 7.32", "O 1.35 8.05 7.25", "O -4.28 3.91 7.22", "O -1.32 11.88 7.27", "O -1.48 0.21 7.31", "Ga -1.36 1.84 8.24", "Ga -1.31 10.85 8.82", "Ga -3.13 4.18 8.74", "Ga -0.15 7.87 8.60", "O 0.27 2.01 8.90", "O -2.89 9.98 8.97", "O -2.96 2.27 8.94", "O 0.19 9.77 8.77", "O 0.17 6.03 8.83", "O -2.73 5.95 8.86", "N -4.47 4.16 10.31", "C -4.07 4.14 11.68", "C -2.84 4.67 12.08", "C -2.48 4.69 13.42", "C -3.34 4.16 14.39", "C -4.57 3.62 14.00", "C -4.93 3.61 12.65", "H -5.06 3.33 10.04", "H -5.01 5.03 10.01", "H -2.17 5.09 11.32", "H -1.52 5.12 13.71", "H -3.06 4.18 15.44", "H -5.25 3.21 14.75", "H -5.90 3.19 12.35", "N -1.07 12.12 10.40", "C -0.21 11.88 11.54", "C 1.07 11.34 11.35", "C 1.92 11.21 12.45", "C 1.51 11.59 13.73", "C 0.24 12.11 13.91", "C -0.62 12.26 12.82", "H -2.02 12.37 10.70", "H -0.72 13.00 9.90", "H 1.40 10.99 10.37", "H 2.92 10.79 12.30", "H 2.19 11.47 14.58", "H -0.10 12.43 14.90", "H -1.61 12.71 12.96", "N -1.47 7.86 10.21", "C -1.03 7.85 11.58", "C 0.23 7.35 11.93", "C 0.62 7.31 13.27", "C -0.23 7.81 14.27", "C -1.48 8.32 13.92", "C -1.88 8.33 12.58", "H -1.95 6.96 9.93", "H -2.17 8.62 10.01", "H 0.90 6.98 11.15", "H 1.59 6.89 13.54", "H 0.09 7.79 15.31", "H -2.16 8.70 14.69", "H -2.88 8.68 12.31"]}, "run_times": ["rev-vdW-DF2 relaxation of a molecule in VASP, with the learned potential PET-MAD-S choosing the steps (14 atoms): 173 s on 32 vCPUs (AMD EPYC).", "single points of a molecule in VASP, in rev-vdW-DF2, optB88-vdW, BEEF-vdW (14 atoms): 214 s on 32 vCPUs (AMD EPYC).", "single points of a molecule in VASP, in r²SCAN+rVV10 (14 atoms): 139 s on 32 vCPUs (AMD EPYC).", "search over packings with the learned potential PET-MAD-S and D3, 12 runs (80 to 102 atoms): 348 to 646 s each on 32 vCPUs (AMD EPYC, Intel Xeon).", "rev-vdW-DF2 relaxation in VASP, with the learned potential PET-MAD-S choosing the steps, 13 runs (60 to 102 atoms): 501 to 1,028 s each on 32 vCPUs (AMD EPYC, Intel Xeon).", "single points in VASP, in rev-vdW-DF2, optB88-vdW, BEEF-vdW, 4 runs (60 to 102 atoms): 710 to 1,543 s each on 32 vCPUs (AMD EPYC, Intel Xeon).", "single points in VASP, in r²SCAN+rVV10, 4 runs (60 to 102 atoms): 2,019 to 4,189 s each on 32 vCPUs (AMD EPYC, Intel Xeon).", "single points in VASP, in rev-vdW-DF2, with spin, 3 runs (74 to 102 atoms): 492 to 744 s each on 32 vCPUs (AMD EPYC).", "search over packings with the learned potential PET-MAD-S and D3, 6 runs (70 to 74 atoms): 253 to 476 s each on 16 vCPUs (AMD EPYC, Intel Xeon)."]}